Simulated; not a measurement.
{"formula": "Ce8MnS17", "space_group": "C2/m", "property": "magnetic ground state among collinear orders", "method": {"name": "r²SCAN", "program": "dft", "known_error": "On compounds of Ce, Yb and the actinides in our tests, it told rightly whether a magnet has a net moment or is an antiferromagnet in 29 of 41, and gave moments to 30 of 43 that have no magnetic order. Its competing phases and elements may have used any of our builds. Put on one zero, their energies agreed within 0.13 meV per atom in nine of ten, but about one magnetic run in fifty ended in another state."}, "notes": ["The moments are spins alone, and a site's is that within a sphere whose radius is about 0.4 of its atom's shortest bond.", "A label such as Ce1 counts that element's sites, in the structure's order.", "The polarisation is averaged over about 0.1 eV.", "r²SCAN leaves the 4f electron of trivalent Ce at the Fermi level, which can make an insulator a metal. A partly filled 4f shell has several states in r²SCAN, and a calculation can end in one that is up to 0.1 eV per atom above the lowest.", "Without a U, r²SCAN can turn an insulating sulfide or selenide with moments into a metal, as r²SCAN did GaV₄S₈ in our tests, though most such metals had no gap in HSE06 either.", "r²SCAN can give a metal moments that are too large, or that the real one lacks, and can choose the wrong order.", "The moment on Ce is the spin alone, without the orbital moment, which opposes the spin and is usually larger."], "caution": "Some of these results are doubtful; see the notes after them.", "structure": {"cell": {"a": 13.414, "b": 8.525, "c": 10.531, "beta": 101}, "sites": [["Ce", "4i", 0.2059, 0, 0.4551], ["Ce", "4i", 0.3166, 0, 0.9749], ["Ce", "8j", 0.0595, 0.246, 0.7047], ["Mn", "2a", 0, 0, 0], ["S", "2c", 0, 0, 0.5], ["S", "4i", 0.0552, 0, 0.2239], ["S", "4i", 0.2084, 0, 0.7183], ["S", "4i", 0.3018, 0, 0.2435], ["S", "4i", 0.4799, 0, 0.8286], ["S", "8j", 0.1269, 0.3029, 0.4672], ["S", "8j", 0.1316, 0.1896, 0.9692]], "relaxed_in": "r²SCAN", "starting_structure": "a guess, made by putting other elements into another crystal's structure, and relaxing or resizing it with learned potentials"}, "values": {"magnetic_order": "ferromagnetic", "kind_of_order_is_decided_in_this_method": true, "net_moment_μB_per_formula_unit": 5.0, "magnetisation_T": 0.099, "site_moments_μB": {"Ce1": 0.1, "Ce2": 0.49, "Ce3": 0.15, "Mn": 3.53, "S1": -0.05, "S2": -0.04, "S4": -0.03, "S5": -0.04, "S7": -0.05}, "spin_polarisation_at_fermi_level_percent": 100, "whole_band_gap_of_the_insulating_spin_eV": 0.68, "list_of_orders": [{"order": "parallel spins", "energy_meV_per_magnetic_atom": 0}, {"order": "spins opposed in none of the Ce2–Ce2 pairs at 4.69 Å and all of the Ce2–Mn pairs at 10.33 Å", "energy_meV_per_magnetic_atom": 11.4}, {"order": "spins opposed in all of the Ce2–Ce2 pairs at 4.69 Å and all of the Ce2–Mn pairs at 10.33 Å (0.4 μB on Ce)", "energy_meV_per_magnetic_atom": 28}]}, "ground_state": {"method": "r²SCAN", "program": "dft", "energy_above_hull_meV_per_atom": 23}, "notes_on_the_results": {"notes": ["By their coarse meshes of k-points, the list's energies can be several meV off.", "This is the lowest state found from 13 collinear starts. The list's distances and energies, per Mn, are from rougher runs with fewer k-points, on the structure relaxed from parallel spins. With the two compared states relaxed and with the full k-points, the best other state (spins opposed in all of the Ce2–Ce2 pairs at 4.69 Å and none of Ce2–Mn at 10.33 Å) lies 10.6 meV per Mn higher. The list leaves out further states, from +32 up.", "It is a half-metal, with its gap in the minority spin."]}}